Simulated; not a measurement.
{"series": "Pairs of a vacancy of La with a defect on a site of O in rhombohedral LaAlO3, at the charge 0", "what_changes": "the partner", "about": "These values are gathered from the members' own records, and the series may have further members that aren't given here. A pair of members is compared in the methods that have both. The methods disagree on it if two put it in opposite orders, each by more than any stated margin, and it's otherwise too close to tell if one is within that margin. Signs are counted likewise. A percentage is null where the mean size is within the margin. Agreement between methods doesn't show that they're right.", "quantities": [{"quantity": "the relaxation volume, in Å³", "methods_and_checks": ["Plane-wave PAW DFT, from supercells' stresses, with each method on its own lattice. Against measurements, and as a share of their mean size, HSE06 missed the volumes of 12 dopants in Si, Ge, GaAs and diamond by 20% on average, the pressure shifts of 16 levels in Si, Ge, GaAs and InP by 19%, and the traceless dipoles of 6 defects in Si and diamond by 26%, with every clear sign right. Most of those levels' shifts are largely the band's own. No other host was checked, and so no oxide or nitride."], "members": [{"member": "F on a site of O", "HSE06": 0.1, "DD-r²SCAN": 0.5, "HSEsol": 0.0}, {"member": "a vacancy of O", "HSE06": -0.7, "DD-r²SCAN": -0.4, "HSEsol": -0.6}], "agreement": {"margin": 0.7, "all methods": {"on_each_member's_sign": {"agree": 0, "disagree": 0, "too_close_to_tell": 2}, "on_each_pair's_order": {"agree": 0, "disagree": 0, "too_close_to_tell": 1}}, "DD-r²SCAN against HSE06": {"on_each_member's_sign": {"agree": 0, "disagree": 0, "too_close_to_tell": 2}, "on_each_pair's_order": {"agree": 1, "disagree": 0}, "mean_difference": 0.35, "mean_absolute_difference_as_percent_of_the_mean_size": null, "mean_absolute_difference_in_changes_between_members_as_percent_of_their_mean_size": 12.5}, "HSEsol against HSE06": {"on_each_member's_sign": {"agree": 0, "disagree": 0, "too_close_to_tell": 2}, "on_each_pair's_order": {"agree": 0, "disagree": 0, "too_close_to_tell": 1}, "mean_difference": 0.0, "mean_absolute_difference_as_percent_of_the_mean_size": null, "mean_absolute_difference_in_changes_between_members_as_percent_of_their_mean_size": 25.0}}}]}